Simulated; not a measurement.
{"material": "P-4m2 InGaSb₂(100) [zincblende (110)] on Pnma GeS(001)", "family": "junctions of semiconductors and insulators", "design": {"substrate": "GeS", "film": "InGaSb2", "fit": 1}, "method": "One abrupt interface between two stoichiometric slabs in vacuum, at 0 K, with the film strained to the substrate. Indices are on the axes of each space group's standard setting. Each crystal was relaxed beforehand in r²SCAN+rVV10 in VASP. The learned potential PET-MAD ranked its faces and endings, and with D3 chose the arrangement, and but for magnetic metals and some other magnets set the film's thinning and inner displacements and each slab's far face, which DFT holds as they are. r²SCAN+rVV10 in our DFT code (PAW, 480 eV, dipole correction) relaxed up to 6 Å on each side of the interface, and the same atoms of each slab alone, for up to three pairs of endings. The values are those of the pair with the highest work of separation less the cost of its two cuts, which is the potential's less what the bare slabs gain in DFT. Band edges are those of the unstrained bulk crystals in HSE06, plus any spin–orbit shift from r²SCAN in VASP, lined up by the atoms' potentials in each slab's middle, and followed to the interface along any field there.", "check_against_measurements": {"summary": "The valence offsets were compared with published measurements on 103 pairs, whatever face was measured, and the conduction offsets on 40, many of them derived from measured gaps. They were 0.91 and 0.93 eV off (root mean square). Half of the valence offsets were within 0.38 eV, but 19 missed by over 1 eV, and the worst by 3.9 eV. Sorted afterwards, those with a face that is said to be made neutral by a partly filled plane, or with a warning of a field, did no better than predicting no change, and those with a gap of over 6 eV were about 1.2 eV off. The work and the dipole are unchecked. About a fifth of the library was added after this comparison: most of its magnets, ordered alloys and semimetals, every crystal of over 24 atoms, and those with Pr, Nd or a noble gas.", "properties": {"valence offset": {"bar": "missed, with a mean error in a change of 0.92 eV, against a bar of 0.35 and 1.76 for predicting no change", "least_change_taken_as_resolved": "0.95 eV"}, "conduction offset": {"bar": "missed, with a mean error in a change of 0.70 eV, against a bar of 0.35 and 1.42 for predicting no change", "least_change_taken_as_resolved": "0.95 eV"}}}, "warnings": ["Under this face, InGaSb₂'s ordered cell has planes with unlike shares of In and Ga, where a random alloy's are alike. So its bare levels and the values belong to this ordering and ending, and needn't be the alloy's.", "InGaSb₂ is a small ordered cell, which stands for a crystal whose mixed atoms are usually disordered. Its gap and band edges may differ from a random one's by a few tenths of an eV.", "Nothing tests how far the two crystals would react in time, or whether this interface could be grown. Other faces, endings or oxygen contents can give very different values."], "caution": "Some of these results are doubtful; see the notes after them.", "substrate": {"formula": "GeS", "space_group": "Pnma", "lattice_lengths_A": [10.519, 3.602, 4.409], "face": "(001)", "cells_in_the_ending": 1, "outer_planes_before_relaxing": "Ge, S₂ at 1.6 Å, Ge at 2.2 Å", "on_the_relaxed_bare_face": "each element's outermost atom lies at a depth of 0.0 Å for Ge and 1.2 Å for S", "hse06_gap_eV": 1.69, "r2scan_rvv10_gap_without_spin_orbit_coupling_eV": 1.3, "spin_orbit_coupling_included": true, "bare_ionisation_energy_eV": 5.12, "bare_electron_affinity_eV": 3.43}, "film": {"formula": "InGaSb2", "space_group": "P-4m2", "lattice_lengths_A": [4.445, 4.445, 6.388], "face": "(100)", "cells_in_the_ending": 1, "outer_planes_before_relaxing": "InSb, GaSb at 2.2 Å", "on_the_relaxed_bare_face": "each element's outermost atom lies at a depth of 0.0 Å for Sb, 0.7 Å for In and 2.4 Å for Ga", "note": "The lattice lengths are the unstrained crystal's, and the bare levels the strained film's.", "hse06_gap_eV": 0.11, "r2scan_rvv10_gap_without_spin_orbit_coupling_eV": 0.06, "spin_orbit_coupling_included": true, "bare_ionisation_energy_eV": 4.43, "bare_electron_affinity_eV": 4.32}, "fit": "4 cells of InGaSb₂(100) on 3 of GeS(001), with [02-1] along [010], in 113.7 Å² and 200 atoms; the film is strained by +1.6% and −1.5% in the plane and +0.1% along its normal", "values": {"valence_offset_eV": 0.65, "conduction_offset_eV": -0.93, "work_of_separation_J_per_m2": 0.34, "shortest_distance_across_A": 2.61, "interface_dipole_eV": -0.04, "alignment": "straddling (type I), with the lower conduction edge in InGaSb₂ and the higher valence edge in InGaSb₂"}, "standard_errors": {}, "definitions": {"valence_offset_eV": "The film's valence edge less the substrate's.", "conduction_offset_eV": "The film's conduction edge less the substrate's.", "work_of_separation_J_per_m2": "The energy to part the interface into two relaxed slabs, with the film still strained.", "shortest_distance_across_A": "The shortest distance between an atom of the substrate and one of the film.", "interface_dipole_eV": "How far joining raises the film's levels against the substrate's, from where a common vacuum level puts them."}, "search": ["the learned potential PET-MAD, with D3's dispersion, relaxed 32 placings of 2 pairs of endings, and has a work of separation of 0.30 J/m² for this one", "GeS ends, before relaxing and in one cell of its face, in Ge, S₂ at 1.6 Å, Ge at 2.2 Å", "InGaSb₂ ends, before relaxing and in one cell of its face, in InSb, GaSb at 2.2 Å", "InGaSb₂'s indices are on its ordered cell's axes, and its (100) is the (110) face of its parent zincblende"], "other_endings": ["in the same DFT with InGaSb₂ ending in GaSb, InSb at 2.2 Å, which ranks 0.07 J/m² behind: valence offset +0.32 eV, conduction offset −1.26 eV, dipole −0.23 eV and work of separation 0.27 J/m², with a bare ionisation energy of 4.57 eV for InGaSb₂ and Ga–Ge nearest across (its joined cell's furthest atom, of Ge, moved 1.01 Å)"], "bonding": "shortest distance across 2.61 Å (In–S, the film's atom first); contacts within 1.17 times their covalent radii and 0.7 Å of both atoms' shortest: In–S 0.9 per nm² at 2.61 Å, In–Ge 0.9 per nm² at 2.68 Å, Sb–Ge 0.9 per nm² at 2.68 Å", "structure": {"cell_A": [[-10.806, 0.0, 0.0], [-3.602, -10.519, 0.0], [0.0, 0.0, 60.48]], "symbols": "Ge S S Ge Ge S S Ge Ge S S Ge Ge S S Ge Ge S S Ge Ge S S Ge Ge S S Ge Ge S S Ge Ge S S Ge Ge S S Ge Ge S S Ge Ge S S Ge Ge S S Ge Ge S S Ge Ge S S Ge Ge S S Ge Ge S S Ge Ge S S Ge Ge S S Ge Ge S S Ge Ge S S Ge Ge S S Ge Ge S S Ge Ge S S Ge Ge S S Ge Ge S S Ge Ge S S Ge Ge S S Ge Ge S S Ge Ge S S Ge Ga Sb In Sb Ga Sb In Sb Ga Sb In Sb Ga Sb In Sb Ga Sb In Sb Ga Sb In Sb Ga Sb In Sb Ga Sb In Sb Ga Sb In Sb Ga Sb In Sb Ga Sb In Sb Ga Sb In Sb Ga Sb In Sb Ga Sb In Sb Ga Sb In Sb Ga Sb In Sb Ga Sb In Sb Ga Sb In Sb Ga Sb In Sb Ga Sb In Sb", "substrate_atoms": 120, "positions_from_the_learned_potential_A": [[-8.1, -10.05, 7.89], [-9.9, -9.04, 9.16], [-8.1, -1.59, 9.17], [-9.91, -6.6, 9.65], [-9.9, -1.27, 10.77], [-8.11, -6.89, 11.23], [-9.9, -3.63, 11.35], [-8.1, -9.26, 11.96], [-8.1, -3.94, 12.94], [-9.9, -8.91, 13.54], [-8.1, -1.59, 13.65], [-9.91, -6.56, 14.2], [-9.91, -1.3, 15.25], [-8.1, -6.85, 15.79], [-9.91, -3.66, 15.86], [-8.1, -9.22, 16.4], [-8.1, -3.96, 17.45], [-9.91, -8.92, 18.0], [-8.1, -1.59, 18.06], [-9.91, -6.56, 18.61], [-9.91, -1.3, 19.66], [-8.1, -6.85, 20.2], [-9.91, -3.66, 20.26], [-8.1, -9.22, 20.81], [-8.1, -3.96, 21.86], [-9.91, -8.92, 22.41], [-8.1, -1.59, 22.47], [-9.91, -6.56, 23.02], [-9.91, -1.3, 24.06], [-8.1, -6.86, 24.62], [-9.89, -3.67, 24.72], [-8.11, -9.21, 25.3], [-8.08, -3.98, 26.29], [-9.9, -8.89, 26.91], [-8.11, -1.64, 26.99], [-9.9, -6.5, 27.36], [-9.95, -1.3, 28.54], [-8.15, -6.8, 29.02], [-9.92, -3.77, 28.98], [-8.12, -4.77, 30.4], [-4.5, -10.05, 7.89], [-6.3, -9.04, 9.16], [-4.5, -1.59, 9.17], [-6.31, -6.6, 9.65], [-6.3, -1.27, 10.77], [-4.5, -6.89, 11.23], [-6.3, -3.63, 11.35], [-4.5, -9.26, 11.96], [-4.5, -3.94, 12.94], [-6.3, -8.91, 13.54], [-4.5, -1.59, 13.65], [-6.3, -6.56, 14.2], [-6.3, -1.3, 15.25], [-4.5, -6.85, 15.79], [-6.3, -3.66, 15.86], [-4.5, -9.22, 16.4], [-4.5, -3.96, 17.45], [-6.3, -8.92, 18.0], [-4.5, -1.59, 18.06], [-6.3, -6.56, 18.61], [-6.3, -1.3, 19.66], [-4.5, -6.85, 20.2], [-6.3, -3.66, 20.26], [-4.5, -9.22, 20.81], [-4.5, -3.96, 21.86], [-6.3, -8.92, 22.41], [-4.5, -1.59, 22.47], [-6.3, -6.56, 23.02], [-6.3, -1.3, 24.06], [-4.5, -6.85, 24.62], [-6.3, -3.64, 24.69], [-4.51, -9.21, 25.3], [-4.51, -3.96, 26.33], [-6.33, -8.95, 26.9], [-4.52, -1.58, 27.01], [-6.11, -6.67, 27.78], [-6.35, -1.31, 28.6], [-4.54, -7.48, 29.45], [-6.2, -3.67, 29.31], [-4.37, -2.87, 30.67], [-11.7, -10.05, 7.89], [-13.5, -9.04, 9.16], [-0.9, -1.59, 9.17], [-2.7, -6.6, 9.65], [-2.7, -1.27, 10.77], [-11.71, -6.89, 11.23], [-2.7, -3.63, 11.35], [-11.7, -9.26, 11.96], [-11.7, -3.94, 12.94], [-13.5, -8.91, 13.54], [-0.9, -1.59, 13.65], [-2.7, -6.56, 14.2], [-2.7, -1.3, 15.25], [-11.71, -6.85, 15.79], [-2.7, -3.66, 15.86], [-11.71, -9.22, 16.4], [-11.71, -3.96, 17.45], [-13.51, -8.92, 18.0], [-0.9, -1.59, 18.06], [-2.7, -6.56, 18.61], [-2.7, -1.3, 19.66], [-11.71, -6.85, 20.2], [-2.7, -3.66, 20.26], [-11.71, -9.22, 20.81], [-11.71, -3.96, 21.86], [-13.51, -8.92, 22.41], [-0.9, -1.59, 22.47], [-2.7, -6.56, 23.02], [-2.7, -1.3, 24.06], [-11.72, -6.86, 24.63], [-2.71, -3.64, 24.7], [-11.7, -9.21, 25.3], [-11.71, -3.97, 26.28], [-13.49, -8.99, 26.91], [-0.88, -1.6, 26.9], [-2.89, -6.74, 27.79], [-2.64, -1.25, 28.51], [-11.67, -6.88, 29.07], [-2.75, -3.71, 29.05], [-11.72, -4.76, 30.05], [-5.11, -3.09, 51.73], [-4.0, -0.81, 52.59], [-8.39, -10.07, 50.16], [-3.99, -4.72, 50.0], [-4.84, -3.45, 47.83], [-3.9, -0.92, 47.83], [-8.43, -10.01, 45.61], [-4.02, -4.68, 45.61], [-4.84, -3.45, 43.38], [-3.9, -0.92, 43.38], [-8.43, -10.01, 41.16], [-4.02, -4.68, 41.16], [-4.84, -3.45, 38.93], [-3.9, -0.92, 38.93], [-8.47, -10.02, 36.72], [-4.0, -4.71, 36.77], [-4.88, -3.44, 34.62], [-3.84, -0.98, 34.54], [-8.71, -9.91, 32.66], [-3.98, -4.74, 32.52], [-8.71, -5.72, 51.73], [-7.6, -3.44, 52.59], [-8.39, -2.19, 50.16], [-7.59, -7.35, 50.0], [-8.45, -6.08, 47.83], [-7.5, -3.55, 47.83], [-8.43, -2.12, 45.61], [-7.62, -7.31, 45.61], [-8.45, -6.08, 43.38], [-7.5, -3.55, 43.38], [-8.43, -2.12, 41.16], [-7.62, -7.31, 41.16], [-8.45, -6.08, 38.93], [-7.5, -3.55, 38.93], [-8.43, -2.1, 36.72], [-7.55, -7.35, 36.8], [-8.35, -6.2, 34.58], [-7.52, -3.62, 34.53], [-8.7, -1.84, 32.72], [-7.79, -7.29, 32.26], [-12.31, -8.35, 51.73], [-11.2, -6.07, 52.59], [-11.99, -4.82, 50.16], [-11.19, -9.98, 50.0], [-12.05, -8.71, 47.83], [-11.1, -6.18, 47.83], [-12.03, -4.75, 45.61], [-11.22, -9.94, 45.61], [-12.05, -8.71, 43.38], [-11.1, -6.18, 43.38], [-12.03, -4.75, 41.16], [-11.22, -9.94, 41.16], [-12.05, -8.71, 38.93], [-11.1, -6.18, 38.93], [-12.01, -4.75, 36.69], [-11.26, -9.9, 36.65], [-12.02, -8.8, 34.28], [-11.02, -6.27, 34.53], [-11.99, -4.44, 32.68], [-11.36, -9.88, 31.9], [-1.5, -0.46, 51.73], [-4.0, -8.7, 52.59], [-4.78, -7.45, 50.16], [-11.19, -2.1, 50.0], [-1.24, -0.82, 47.83], [-3.9, -8.81, 47.83], [-4.83, -7.38, 45.61], [-11.22, -2.05, 45.61], [-1.24, -0.82, 43.38], [-3.9, -8.81, 43.38], [-4.83, -7.38, 41.16], [-11.22, -2.05, 41.16], [-1.24, -0.82, 38.93], [-3.9, -8.81, 38.93], [-4.76, -7.42, 36.63], [-11.23, -2.03, 36.71], [-1.16, -0.77, 34.46], [-3.89, -8.75, 34.28], [-5.02, -7.31, 32.03], [-11.4, -1.78, 32.1]], "relaxed_positions_A": [[-8.1, -10.05, 7.89], [-9.9, -9.04, 9.16], [-8.1, -1.59, 9.17], [-9.91, -6.6, 9.65], [-9.9, -1.27, 10.77], [-8.11, -6.89, 11.23], [-9.9, -3.63, 11.35], [-8.1, -9.26, 11.96], [-8.1, -3.94, 12.94], [-9.9, -8.91, 13.54], [-8.1, -1.59, 13.65], [-9.91, -6.56, 14.2], [-9.91, -1.3, 15.25], [-8.1, -6.85, 15.79], [-9.91, -3.66, 15.86], [-8.1, -9.22, 16.4], [-8.1, -3.96, 17.45], [-9.91, -8.92, 18.0], [-8.1, -1.59, 18.06], [-9.91, -6.56, 18.61], [-9.91, -1.3, 19.66], [-8.1, -6.85, 20.2], [-9.91, -3.66, 20.26], [-8.1, -9.22, 20.81], [-8.1, -3.96, 21.86], [-9.91, -8.92, 22.41], [-8.1, -1.59, 22.47], [-9.91, -6.56, 23.02], [-9.91, -1.3, 24.06], [-8.1, -6.86, 24.62], [-9.9, -3.67, 24.71], [-8.11, -9.21, 25.29], [-8.09, -3.99, 26.28], [-9.9, -8.87, 26.89], [-8.09, -1.64, 26.95], [-9.89, -6.49, 27.32], [-9.93, -1.31, 28.5], [-8.16, -6.8, 29.0], [-9.93, -3.8, 28.91], [-8.13, -4.76, 30.37], [-4.5, -10.05, 7.89], [-6.3, -9.04, 9.16], [-4.5, -1.59, 9.17], [-6.31, -6.6, 9.65], [-6.3, -1.27, 10.77], [-4.5, -6.89, 11.23], [-6.3, -3.63, 11.35], [-4.5, -9.26, 11.96], [-4.5, -3.94, 12.94], [-6.3, -8.91, 13.54], [-4.5, -1.59, 13.65], [-6.3, -6.56, 14.2], [-6.3, -1.3, 15.25], [-4.5, -6.85, 15.79], [-6.3, -3.66, 15.86], [-4.5, -9.22, 16.4], [-4.5, -3.96, 17.45], [-6.3, -8.92, 18.0], [-4.5, -1.59, 18.06], [-6.3, -6.56, 18.61], [-6.3, -1.3, 19.66], [-4.5, -6.85, 20.2], [-6.3, -3.66, 20.26], [-4.5, -9.22, 20.81], [-4.5, -3.96, 21.86], [-6.3, -8.92, 22.41], [-4.5, -1.59, 22.47], [-6.3, -6.56, 23.02], [-6.3, -1.3, 24.06], [-4.5, -6.85, 24.62], [-6.3, -3.65, 24.69], [-4.51, -9.2, 25.3], [-4.51, -3.98, 26.3], [-6.33, -8.94, 26.89], [-4.51, -1.58, 26.98], [-6.11, -6.67, 27.78], [-6.32, -1.36, 28.58], [-4.54, -7.5, 29.45], [-6.19, -3.74, 29.25], [-4.39, -2.89, 30.62], [-11.7, -10.05, 7.89], [-13.5, -9.04, 9.16], [-0.9, -1.59, 9.17], [-2.7, -6.6, 9.65], [-2.7, -1.27, 10.77], [-11.71, -6.89, 11.23], [-2.7, -3.63, 11.35], [-11.7, -9.26, 11.96], [-11.7, -3.94, 12.94], [-13.5, -8.91, 13.54], [-0.9, -1.59, 13.65], [-2.7, -6.56, 14.2], [-2.7, -1.3, 15.25], [-11.71, -6.85, 15.79], [-2.7, -3.66, 15.86], [-11.71, -9.22, 16.4], [-11.71, -3.96, 17.45], [-13.51, -8.92, 18.0], [-0.9, -1.59, 18.06], [-2.7, -6.56, 18.61], [-2.7, -1.3, 19.66], [-11.71, -6.85, 20.2], [-2.7, -3.66, 20.26], [-11.71, -9.22, 20.81], [-11.71, -3.96, 21.86], [-13.51, -8.92, 22.41], [-0.9, -1.59, 22.47], [-2.7, -6.56, 23.02], [-2.7, -1.3, 24.06], [-11.72, -6.85, 24.62], [-2.71, -3.64, 24.69], [-11.7, -9.2, 25.29], [-11.72, -3.97, 26.27], [-13.49, -8.97, 26.91], [-0.88, -1.59, 26.87], [-2.92, -6.73, 27.78], [-2.64, -1.27, 28.5], [-11.67, -6.87, 29.04], [-2.75, -3.73, 29.04], [-11.72, -4.76, 30.02], [-5.1, -3.08, 51.72], [-3.99, -0.81, 52.58], [-8.38, -10.07, 50.15], [-3.98, -4.72, 49.99], [-4.84, -3.44, 47.82], [-3.89, -0.92, 47.82], [-8.42, -10.0, 45.6], [-4.01, -4.67, 45.6], [-4.84, -3.44, 43.37], [-3.89, -0.92, 43.37], [-8.42, -10.0, 41.15], [-4.01, -4.67, 41.15], [-4.84, -3.44, 38.92], [-3.89, -0.92, 38.92], [-8.46, -10.02, 36.7], [-3.99, -4.7, 36.76], [-4.87, -3.45, 34.61], [-3.84, -0.97, 34.51], [-8.71, -9.87, 32.66], [-3.97, -4.74, 32.51], [-8.7, -5.71, 51.72], [-7.59, -3.44, 52.58], [-8.38, -2.18, 50.15], [-7.58, -7.35, 49.99], [-8.44, -6.07, 47.82], [-7.49, -3.55, 47.82], [-8.42, -2.11, 45.6], [-7.61, -7.3, 45.6], [-8.44, -6.07, 43.37], [-7.49, -3.55, 43.37], [-8.42, -2.11, 41.15], [-7.61, -7.3, 41.15], [-8.44, -6.07, 38.92], [-7.49, -3.55, 38.92], [-8.43, -2.1, 36.7], [-7.55, -7.35, 36.79], [-8.34, -6.19, 34.56], [-7.51, -3.6, 34.49], [-8.68, -1.84, 32.66], [-7.79, -7.26, 32.23], [-12.3, -8.34, 51.72], [-11.19, -6.07, 52.58], [-11.98, -4.81, 50.15], [-11.18, -9.98, 49.99], [-12.04, -8.7, 47.82], [-11.1, -6.18, 47.82], [-12.02, -4.74, 45.6], [-11.21, -9.93, 45.6], [-12.04, -8.7, 43.37], [-11.1, -6.18, 43.37], [-12.02, -4.74, 41.15], [-11.21, -9.93, 41.15], [-12.04, -8.7, 38.92], [-11.1, -6.18, 38.92], [-12.0, -4.76, 36.67], [-11.25, -9.9, 36.65], [-12.02, -8.79, 34.31], [-11.01, -6.26, 34.5], [-11.98, -4.43, 32.66], [-11.37, -9.83, 31.9], [-1.49, -0.45, 51.72], [-3.99, -8.69, 52.58], [-4.77, -7.44, 50.15], [-11.18, -2.09, 49.99], [-1.23, -0.81, 47.82], [-3.89, -8.81, 47.82], [-4.82, -7.37, 45.6], [-11.21, -2.04, 45.6], [-1.23, -0.81, 43.37], [-3.89, -8.81, 43.37], [-4.82, -7.37, 41.15], [-11.21, -2.04, 41.15], [-1.23, -0.81, 38.92], [-3.89, -8.81, 38.92], [-4.76, -7.41, 36.63], [-11.22, -2.03, 36.7], [-1.17, -0.76, 34.46], [-3.89, -8.74, 34.28], [-5.01, -7.33, 32.01], [-11.4, -1.77, 32.09]], "largest_force_eV_per_A": 0.053}, "notes_on_the_results": {"warnings": ["r²SCAN inverts InGaSb₂'s bands, at least with spin–orbit coupling, so its shifts are those of its p and s levels at Γ, which were told apart once beforehand. Its edges are less sure for that."]}, "run_times": ["structure search with the learned potential PET-MAD and D3 (200 atoms): 431 s on 16 vCPUs (AMD EPYC).", "r²SCAN+rVV10 potentials and edges of a bulk crystal in our DFT code, 2 runs (4 to 8 atoms): 4 to 6 s each on 16 vCPUs (AMD EPYC, Intel Xeon).", "HSE06 band edges of a bulk crystal in our DFT code, 2 runs (4 to 8 atoms): 6 s each on 16 vCPUs (AMD EPYC).", "r²SCAN+rVV10 relaxation of a slab in our DFT code, 5 runs (80 to 200 atoms): 65 to 600 s each on 16 vCPUs (AMD EPYC).", "r²SCAN+rVV10 single point of a slab in our DFT code, 5 runs (80 to 200 atoms): 57 to 344 s each on 16 vCPUs (AMD EPYC, Intel Xeon)."]}